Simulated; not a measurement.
{"capacitor": "A film of polar (Pca2₁) ZrO₂ (111), 6 cation planes thick, at the polar bulk's lattice, between Ru(0001) electrodes, polarised upwards, with one O vacancy just above cation plane 5 (by its place in the cubic fluorite), on a site that is fourfold in the bulk", "model": "It's a periodic stack at 0 K, which starts as one domain with abrupt, coherent interfaces, though the search may move their outermost anions. One slab of the electrode joins the film's top to the next image's bottom, which shorts the capacitor. The cell's area is 45.7 Å², each plane has 4 of the film's cations, and the electrodes are strained onto it. Unless a change is named, the film starts stoichiometric, with each face ending in a whole plane of O, one for each outermost cation. Its polar axis is at about 55° to its normal. Polarisation is counted from the cubic fluorite's, with every O kept between its two planes of cations.", "method": "Plane-wave PAW DFT in VASP 6.6.1 at 520 eV, with 4 irreducible k-points, Gaussian smearing of 0.15 eV and no spin. For each face the learned potential PET-MAD proposed structures, from a basin-hopping search of the registry and the outermost atoms' places, at one orientation of the electrode. Where it found several low ones, they were ranked by three DFT steps each, in a film of 4 cation planes whose middle was held as in the bulk. The whole stack's atoms and its third cell vector were then relaxed in r²SCAN+rVV10, with PET-MAD proposing the steps. Every other method is a single point on that structure. In that relaxed stack PET-MAD tried 2 anions to take. After three DFT steps its best starts had 0.00 eV, 0.07 eV and 0.18 eV (from the unrelaxed site) over the one that was relaxed in r²SCAN+rVV10, as a neutral cell. The defect repeats every 46 Å² (2.2×10¹⁴ cm⁻²), with its nearest image 7.2 Å away. A defect can trade electrons with the electrodes, and a charged one is then a sheet of charge, which can cost more than a dilute one would. The O goes to O₂ at 0 K, with no zero-point energy or correction of the molecule's binding. Where atoms took each other's sites, the defect is given where it ended. The emptied site is carried with the cation planes beside it. The bands' shifts are those of the electrostatic potential at the cations. A barrier is the distance from the Fermi level to the film's band edge, extrapolated to its outermost cations along the straight line of the electrostatic potential at its middle's atoms, whose slope is the field. In a polar (001) fluorite that line is fitted with a tail from each face, which falls to 31% a plane, so its field is the one that the middle would have without the faces' distortions. r²SCAN+rVV10's edges are those of a crystal that repeats the film's middle, on a Γ-centred mesh and without spin–orbit coupling. A layer's offset is null where it lacks a fifth or more of the bulk's anions.", "known_errors": "These energies have no measured values to be checked against. Faces of nearly the same energy can have very different barriers, and the search can miss a lower one. Between HfO₂, Hf₀.₅Zr₀.₅O₂ and ZrO₂ on one electrode, beyond the usual shift between those films, 30% of the barriers differed by over 0.25 eV (14% of their mean), and the worst by 2.5 eV, which can reverse the change on switching. So such a difference may come from the face that was found, and not from the film or electrode.", "numerical_checks": "The relaxation took 6 DFT points, and left a largest force of 0.019 eV/Å. A single point with spin ended with no moment over 0.05 µB.", "the_film's_bulk": {"lattice": "stress-free", "atoms_in_its_cell": 12, "that_cell's_r²SCAN+rVV10_edges_A": [5.269, 5.059, 5.081], "angles_deg": [90.0, 90.0, 90.0], "gaps_eV": {"r²SCAN+rVV10": 4.39, "PBEsol": 3.83, "LDA": 3.79, "RPBE": 3.93, "TASK": 5.1, "HSE06": 5.53}, "the_polar_phase's_r²SCAN+rVV10_polarisation_across_the_film_uC_per_cm2": 31.7, "its_PBEsol_optical_permittivity": 5.53}, "the_electrodes": {"crystal": "hcp Ru", "face": "Ru(0001)", "r²SCAN+rVV10_bulk_a_b_c_A": [2.699, 2.699, 4.255], "principal_strains_to_fit_the_film_percent": [3.1, 0.4], "atomic_planes": 6, "atoms_in_its_first_plane": {"Ru": 7}}, "energy_to_make_it_eV": {"r²SCAN+rVV10": 5.97, "PBEsol": 5.49, "LDA": 5.98, "RPBE": 4.98, "the_methods_agree_in_sign": "yes", "PBEsol_on_a_finer_k-mesh": 5.49}, "without_the_defect": {"outcome": "It stays polar, with 112% of the bulk's polarisation across its middle.", "r²SCAN+rVV10_barriers_at_the_bottom_and_top_eV": {"for_electrons": [1.63, 1.86], "for_holes": [2.75, 2.52]}, "r²SCAN+rVV10_upward_field_MV_per_cm": 1.5}, "r²SCAN+rVV10_surroundings": {"the_emptied_site": {"height_above_the_bottom_cation_plane_A": 12.78, "its_nearest_atoms_before_A": "Zr 2.13; Zr 2.18; Zr 2.22; Zr 2.25; O 2.54; O 2.55; O 2.55; O 2.62", "and_after_A": "O 2.25; O 2.25; O 2.29; Zr 2.29; Zr 2.33; Zr 2.39; O 2.44; Zr 2.45"}, "electrons_that_the_electrode's_own_atoms_gain_at_the_bottom_and_top_by_Bader": [0.12, 0.41], "cation_planes_from_the_bottom": {"height_A": [0.0, 2.98, 5.95, 8.92, 11.86, 14.92], "cations'_offset_above_their_layer's_anions_A": [0.13, 0.15, 0.15, 0.16, 0.15, 0.46], "that_offset_in_the_bulk_A": [0.17, 0.17, 0.17, 0.17, 0.17, 0.17], "states_at_the_Fermi_level_per_eV_and_cation": [0.091, 0.0052, 0.00036, 0.00073, 0.0086, 0.15], "cations'_mean_Bader_charge_e": [2.57, 2.68, 2.68, 2.68, 2.65, 2.38], "that_offset_without_the_defect_A": [0.17, 0.19, 0.18, 0.19, 0.18, 0.23], "the_defect's_shift_of_the_bands_against_the_Fermi_level_eV": [-0.09, -0.24, -0.43, -0.66, -0.46, -0.1]}}, "r²SCAN+rVV10_structure": {"formula": "O47Zr24Ru42", "cell_A": [[-3.504, 6.256, 0.0], [-7.305, 0.0, 0.0], [1.691, 1.805, 30.78]], "only_these_atoms_are_printed": "those within 4.5 Å of the defect", "the_emptied_site_x_y_z_A": [-1.49, 1.48, 12.78], "atoms_x_y_z_A": "Zr -8.66 3.38 9.06; O -3.15 2.13 9.45; O -6.66 3.26 9.84; O -0.36 0.64 10.78; O -4.22 3.95 10.79; O -2.93 0.20 11.17; O -8.78 3.21 11.33; O -5.15 1.31 11.44; Zr -3.32 2.25 11.63; Zr -6.83 2.35 11.75; Zr -8.31 5.43 11.99; Zr -4.79 5.41 12.05; O -6.58 4.31 12.50; O -10.14 5.37 12.83; O -4.05 3.06 13.29; O -6.78 1.99 13.75; O -4.20 0.08 13.79; O -5.04 5.92 14.11; O -8.59 3.71 14.39; Zr -3.23 4.42 14.80; Zr -5.02 1.58 14.89; Zr -6.85 4.72 14.90; Zr -1.07 1.58 15.07; O -3.04 2.10 15.40; O -6.54 0.22 15.49"}, "notes_on_the_results": {"doubts": ["At one face or both, the electrode's atoms moved by a median of up to 0.4 Å against the film, so the energy includes its sliding or rearranging."]}, "run_times": ["r²SCAN+rVV10 relaxation of the film's bulk crystal in VASP (12 atoms): 715 s on 32 vCPUs (AMD EPYC).", "r²SCAN+rVV10, PBEsol, LDA, RPBE, TASK band edges of the film's bulk crystal in VASP (12 atoms): 106 s on 32 vCPUs (AMD EPYC).", "HSE06 band edges of the film's bulk crystal in VASP (12 atoms): 2,530 s on 32 vCPUs (AMD EPYC).", "r²SCAN+rVV10 Berry phases and PBEsol optical permittivity of the film's bulk crystal in VASP (12 atoms): 964 s on 32 vCPUs (AMD EPYC).", "r²SCAN+rVV10 relaxation of an electrode's bulk crystal in VASP (2 atoms): 217 s on 16 vCPUs (AMD EPYC).", "r²SCAN+rVV10 relaxation and single points of a molecule in VASP (2 atoms): 313 s on 16 vCPUs (AMD EPYC).", "search for an interface's structure with the learned potential PET-MAD, 2 runs (78 atoms): 400 to 442 s each on 32 vCPUs (AMD EPYC).", "first relaxation of a capacitor with the learned potential PET-MAD, 5 runs (90 to 114 atoms): 13 to 20 s each on 8 vCPUs (AMD EPYC, Intel Xeon).", "r²SCAN+rVV10 relaxation of a capacitor in VASP, with steps from PET-MAD, 9 runs (90 to 114 atoms): 1,547 to 3,493 s each on 32 vCPUs (AMD EPYC, Intel Xeon).", "search for a defect's site with the learned potential PET-MAD (114 atoms): 98 s on 32 vCPUs (Intel Xeon).", "r²SCAN+rVV10 single point of a capacitor in VASP, with Bader charges by critic2, 2 runs (113 to 114 atoms): 679 to 1,009 s each on 32 vCPUs (AMD EPYC).", "PBEsol, LDA, RPBE single points of a capacitor in VASP, 2 runs (113 to 114 atoms): 1,013 to 1,164 s each on 32 vCPUs (AMD EPYC, Intel Xeon).", "PBEsol single point of a capacitor in VASP, 2 runs (113 to 114 atoms): 878 to 993 s each on 32 vCPUs (AMD EPYC).", "r²SCAN+rVV10 single point of a capacitor with spin in VASP, 2 runs (113 to 114 atoms): 1,905 to 2,976 s each on 32 vCPUs (AMD EPYC).", "TASK single point of a capacitor in VASP (114 atoms): 1,017 s on 32 vCPUs (AMD EPYC).", "r²SCAN+rVV10 band edges and Berry phase of a crystal that repeats the film's middle in VASP (12 atoms): 120 s on 32 vCPUs (AMD EPYC)."]}